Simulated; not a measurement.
{"material": "Cmcm TlI(111) on P4₁2₁2 SiO₂(100)", "family": "junctions of semiconductors and insulators", "design": {"substrate": "SiO2 P4_12_12", "film": "TlI", "fit": 1}, "method": "One abrupt interface between two stoichiometric slabs in vacuum, at 0 K, with the film strained to the substrate. Indices are on the axes of each space group's standard setting. Each crystal was relaxed beforehand in r²SCAN+rVV10 in VASP. The learned potential PET-MAD ranked its faces and endings, and with D3 chose the arrangement, and but for magnetic metals and some other magnets set the film's thinning and inner displacements and each slab's far face, which DFT holds as they are. r²SCAN+rVV10 in our DFT code (PAW, 480 eV, dipole correction) relaxed up to 6 Å on each side of the interface, and the same atoms of each slab alone, for up to three pairs of endings. The values are those of the pair with the highest work of separation less the cost of its two cuts, which is the potential's less what the bare slabs gain in DFT. Band edges are those of the unstrained bulk crystals in HSE06, plus any spin–orbit shift, lined up by the atoms' potentials in each slab's middle, and followed to the interface along any field there. The spin–orbit shifts of TlI are HSE06's own, on that build. They're how far the whole zone's edges move, against the mean potential, when the coupling is turned on.", "check_against_measurements": {"summary": "The valence offsets were compared with published measurements on 103 pairs, whatever face was measured, and the conduction offsets on 40, many of them derived from measured gaps. They were 0.91 and 0.93 eV off (root mean square). Half of the valence offsets were within 0.38 eV, but 19 missed by over 1 eV, and the worst by 3.9 eV. Sorted afterwards, those with a face that is said to be made neutral by a partly filled plane, or with a warning of a field, did no better than predicting no change, and those with a gap of over 6 eV were about 1.2 eV off. The work and the dipole are unchecked. About a fifth of the library was added after this comparison: most of its magnets, ordered alloys and semimetals, every crystal of over 24 atoms, and those with Pr, Nd or a noble gas.", "properties": {"valence offset": {"bar": "missed, with a mean error in a change of 0.92 eV, against a bar of 0.35 and 1.76 for predicting no change", "least_change_taken_as_resolved": "0.95 eV"}, "conduction offset": {"bar": "missed, with a mean error in a change of 0.70 eV, against a bar of 0.35 and 1.42 for predicting no change", "least_change_taken_as_resolved": "0.95 eV"}}}, "known_limit": "Our DFT code often warns that a k-mesh, which is shifted off Γ, lacks the crystal's symmetry. For 107 bulk crystals with that warning, the HSE06 gaps were within 0.1 eV of VASP's. Its effect on the slabs is untested.", "warnings": ["Nothing tests how far the two crystals would react in time, or whether this interface could be grown. Other faces, endings or oxygen contents can give very different values."], "caution": "Some of these results are doubtful; see the notes after them.", "substrate": {"formula": "SiO2", "space_group": "P4_12_12", "lattice_lengths_A": [4.954, 4.954, 6.855], "face": "(100)", "cells_in_the_ending": 1, "outer_planes_before_relaxing": "O, SiO at 0.5 Å, SiO at 0.8 Å, O at 1.3 Å", "on_the_relaxed_bare_face": "each element's outermost atom lies at a depth of 0.0 Å for O and 0.7 Å for Si", "hse06_gap_eV": 7.56, "r2scan_rvv10_gap_without_spin_orbit_coupling_eV": 6.27, "spin_orbit_coupling_included": false, "bare_ionisation_energy_eV": null, "bare_electron_affinity_eV": null}, "film": {"formula": "TlI", "space_group": "Cmcm", "lattice_lengths_A": [4.593, 12.852, 5.215], "face": "(111)", "cells_in_the_ending": 1, "outer_planes_before_relaxing": "TlI, TlI at 0.9 Å", "on_the_relaxed_bare_face": "each element's outermost atom lies at a depth of 0.0 Å for I and 0.0 Å for Tl", "note": "The lattice lengths are the unstrained crystal's, and the bare levels the strained film's.", "hse06_gap_eV": 2.14, "r2scan_rvv10_gap_without_spin_orbit_coupling_eV": 2.4, "spin_orbit_coupling_included": true, "bare_ionisation_energy_eV": 5.61, "bare_electron_affinity_eV": 3.47}, "fit": "3 cells of TlI(111) on 4 of SiO₂(100), with [11-2] along [011], in 135.8 Å² and 264 atoms; the film is strained by +1.5% and −3.5% in the plane and +1.0% along its normal", "values": {"valence_offset_eV": null, "conduction_offset_eV": null, "work_of_separation_J_per_m2": null, "shortest_distance_across_A": null, "interface_dipole_eV": null, "alignment": null}, "standard_errors": {}, "definitions": {"valence_offset_eV": "The film's valence edge less the substrate's.", "conduction_offset_eV": "The film's conduction edge less the substrate's.", "work_of_separation_J_per_m2": "The energy to part the interface into two relaxed slabs, with the film still strained.", "shortest_distance_across_A": "The shortest distance between an atom of the substrate and one of the film.", "interface_dipole_eV": "How far joining raises the film's levels against the substrate's, from where a common vacuum level puts them."}, "search": ["SiO₂ ends, before relaxing and in one cell of its face, in O, SiO at 0.5 Å, SiO at 0.8 Å, O at 1.3 Å", "TlI ends, before relaxing and in one cell of its face, in TlI, TlI at 0.9 Å"], "other_endings": [], "bonding": null, "structure": {"cell_A": [[4.954, 6.855, 0.0], [-14.861, 6.855, 0.0], [0.0, 0.0, 53.76]], "symbols": "O Si O O Si O O Si O O Si O O Si O O Si O O Si O O Si O O Si O O Si O O Si O O Si O O Si O O Si O O Si O O Si O O Si O O Si O O Si O O Si O O Si O O Si O O Si O O Si O O Si O O Si O O Si O O Si O O Si O O Si O O Si O O Si O O Si O O Si O O Si O O Si O O Si O O Si O O Si O O Si O O Si O O Si O O Si O O Si O O Si O O Si O O Si O O Si O O Si O O Si O O Si O O Si O O Si O O Si O O Si O O Si O O Si O O Si O O Si O O Si O O Si O O Si O O Si O O Si O Tl I I Tl Tl I I Tl Tl I I Tl Tl I I Tl Tl I I Tl Tl I I Tl Tl I I Tl Tl I I Tl Tl I I Tl Tl I I Tl Tl I I Tl Tl I I Tl Tl I I Tl Tl I I Tl Tl I I Tl Tl I I Tl Tl I I Tl Tl I I Tl", "substrate_atoms": 192, "positions_from_the_learned_potential_A": [[-8.77, 10.43, 7.39], [-5.82, 6.59, 8.2], [-9.28, 13.15, 7.87], [-11.82, 5.47, 7.95], [-8.42, 11.7, 8.15], [-6.24, 8.03, 8.66], [-8.56, 11.62, 9.81], [-6.47, 8.61, 10.19], [-8.0, 9.03, 10.38], [-5.52, 9.87, 10.47], [-8.93, 10.32, 10.69], [-6.11, 7.32, 11.09], [-8.73, 10.73, 12.24], [-5.92, 6.86, 12.64], [-9.34, 13.26, 12.85], [-11.82, 5.59, 12.98], [-8.39, 12.0, 13.19], [-6.26, 8.12, 13.58], [-8.6, 11.55, 14.72], [-6.47, 8.57, 15.11], [-8.0, 9.02, 15.32], [-5.52, 9.83, 15.45], [-8.94, 10.28, 15.66], [-6.13, 7.31, 16.06], [-8.73, 10.73, 17.2], [-5.92, 6.86, 17.59], [-9.34, 13.26, 17.8], [-11.82, 5.59, 17.93], [-8.39, 12.0, 18.14], [-6.26, 8.12, 18.53], [-8.6, 11.55, 19.67], [-6.47, 8.57, 20.07], [-8.0, 9.02, 20.28], [-5.52, 9.83, 20.41], [-8.94, 10.28, 20.62], [-6.1, 7.3, 21.01], [-8.73, 10.71, 22.17], [-5.91, 6.89, 22.56], [-9.27, 13.27, 22.6], [-11.75, 5.52, 22.83], [-8.36, 12.02, 23.02], [-6.27, 8.18, 23.45], [-8.63, 11.72, 24.6], [-6.58, 8.58, 25.0], [-8.12, 9.16, 25.05], [-5.6, 9.87, 25.32], [-9.12, 10.37, 25.33], [-6.43, 7.4, 26.03], [-3.82, 10.43, 7.39], [-0.87, 6.59, 8.2], [-9.28, 6.29, 7.87], [-6.87, 5.47, 7.95], [-8.42, 4.84, 8.15], [-1.29, 8.03, 8.66], [-8.56, 4.76, 9.81], [-1.52, 8.61, 10.19], [-3.05, 9.03, 10.38], [-5.52, 3.01, 10.47], [-3.98, 10.32, 10.69], [-1.16, 7.32, 11.09], [-3.78, 10.73, 12.24], [-0.96, 6.86, 12.64], [-9.34, 6.41, 12.85], [-6.86, 5.59, 12.98], [-8.39, 5.14, 13.19], [-1.3, 8.12, 13.58], [-8.6, 4.69, 14.72], [-1.51, 8.57, 15.11], [-3.05, 9.02, 15.32], [-5.52, 2.98, 15.45], [-3.99, 10.28, 15.66], [-1.17, 7.31, 16.06], [-3.78, 10.73, 17.2], [-0.96, 6.86, 17.59], [-9.34, 6.41, 17.8], [-6.86, 5.59, 17.93], [-8.39, 5.14, 18.14], [-1.3, 8.12, 18.53], [-8.6, 4.69, 19.67], [-1.51, 8.57, 20.07], [-3.05, 9.02, 20.28], [-5.52, 2.98, 20.41], [-3.99, 10.28, 20.62], [-1.21, 7.26, 20.95], [-3.78, 10.77, 22.15], [-0.94, 6.83, 22.48], [-9.33, 6.46, 22.78], [-6.86, 5.62, 22.91], [-8.4, 5.18, 23.08], [-1.22, 8.11, 23.39], [-8.65, 4.74, 24.64], [-1.54, 8.5, 24.93], [-3.12, 8.99, 24.89], [-5.61, 3.01, 25.2], [-4.03, 10.21, 25.38], [-1.31, 7.37, 25.99], [1.14, 3.57, 7.39], [-10.77, 6.59, 8.2], [0.63, 6.29, 7.87], [3.04, 5.47, 7.95], [1.49, 4.84, 8.15], [-11.2, 8.03, 8.66], [1.34, 4.76, 9.81], [-11.42, 8.61, 10.19], [-12.95, 9.03, 10.38], [-10.47, 9.87, 10.47], [0.98, 3.47, 10.69], [-11.07, 7.32, 11.09], [1.17, 3.88, 12.24], [-10.87, 6.86, 12.64], [0.57, 6.41, 12.85], [3.05, 5.59, 12.98], [1.51, 5.14, 13.19], [-11.21, 8.12, 13.58], [1.3, 4.69, 14.72], [-11.42, 8.57, 15.11], [-12.95, 9.02, 15.32], [-10.48, 9.83, 15.45], [0.96, 3.43, 15.66], [-11.08, 7.31, 16.06], [1.17, 3.88, 17.2], [-10.87, 6.86, 17.59], [0.57, 6.41, 17.8], [3.05, 5.59, 17.93], [1.51, 5.14, 18.14], [-11.21, 8.12, 18.53], [1.3, 4.69, 19.67], [-11.42, 8.57, 20.07], [-12.95, 9.02, 20.28], [-10.48, 9.83, 20.41], [0.96, 3.43, 20.62], [-11.07, 7.29, 20.98], [1.21, 3.86, 22.16], [-10.87, 6.85, 22.52], [0.61, 6.41, 22.61], [3.1, 5.59, 22.89], [1.55, 5.18, 23.03], [-11.34, 8.07, 23.44], [1.24, 4.82, 24.59], [-11.52, 8.63, 24.95], [-13.09, 9.11, 25.08], [-10.63, 10.02, 24.99], [0.81, 3.5, 25.39], [-11.18, 7.62, 26.12], [-3.82, 3.57, 7.39], [4.09, 6.59, 8.2], [-4.32, 6.29, 7.87], [-1.91, 5.47, 7.95], [-3.46, 4.84, 8.15], [-1.29, 1.18, 8.66], [-3.61, 4.76, 9.81], [-1.52, 1.76, 10.19], [-3.05, 2.18, 10.38], [-0.56, 3.01, 10.47], [-3.98, 3.47, 10.69], [3.8, 7.32, 11.09], [-3.78, 3.88, 12.24], [3.99, 6.86, 12.64], [-4.38, 6.41, 12.85], [-1.91, 5.59, 12.98], [-3.44, 5.14, 13.19], [-1.3, 1.26, 13.58], [-3.65, 4.69, 14.72], [-1.51, 1.71, 15.11], [-3.05, 2.16, 15.32], [-0.57, 2.98, 15.45], [-3.99, 3.43, 15.66], [3.78, 7.31, 16.06], [-3.78, 3.88, 17.2], [3.99, 6.86, 17.59], [-4.38, 6.41, 17.8], [-1.91, 5.59, 17.93], [-3.44, 5.14, 18.14], [-1.3, 1.26, 18.53], [-3.65, 4.69, 19.67], [-1.51, 1.71, 20.07], [-3.05, 2.16, 20.28], [-0.57, 2.98, 20.41], [-3.99, 3.43, 20.62], [3.75, 7.28, 20.98], [-3.79, 3.9, 22.15], [4.04, 6.85, 22.5], [-4.39, 6.42, 22.85], [-1.89, 5.58, 22.89], [-3.42, 5.14, 23.1], [-1.17, 1.25, 23.45], [-3.63, 4.64, 24.65], [-1.51, 1.65, 24.99], [-3.11, 2.04, 24.96], [-0.73, 3.1, 25.22], [-4.04, 3.26, 25.38], [-1.14, 0.58, 26.07], [-0.32, 3.2, 46.31], [-0.77, 6.64, 46.37], [-3.8, 3.84, 45.51], [-4.36, 7.31, 45.4], [-1.76, 5.97, 43.14], [-0.56, 2.61, 43.0], [-5.3, 6.72, 42.19], [-4.08, 3.39, 42.09], [-3.25, 8.78, 39.69], [-2.05, 5.43, 39.59], [-5.13, 2.64, 38.81], [-5.58, 6.15, 38.71], [-3.16, 4.71, 36.33], [-3.61, 8.22, 36.23], [-0.09, 5.43, 35.45], [-7.14, 8.94, 35.35], [-4.55, 7.52, 32.99], [-3.45, 4.17, 32.94], [-1.49, 8.26, 32.04], [-0.37, 4.85, 32.03], [-1.15, 7.11, 28.27], [-5.08, 6.76, 29.8], [-3.71, 3.43, 27.86], [-4.24, 6.74, 26.66], [-6.93, 3.2, 46.31], [-7.38, 6.64, 46.37], [-5.46, 10.7, 45.51], [-10.96, 7.31, 45.4], [-8.37, 5.97, 43.14], [-2.22, 9.47, 43.0], [-11.9, 6.72, 42.19], [-5.73, 10.24, 42.09], [-9.86, 8.78, 39.69], [-8.65, 5.43, 39.59], [-6.78, 9.49, 38.81], [-12.18, 6.15, 38.71], [-9.77, 4.71, 36.33], [-10.21, 8.22, 36.23], [-6.69, 5.43, 35.45], [1.12, 2.09, 35.35], [-11.33, 7.66, 32.9], [-5.14, 10.98, 32.99], [-8.23, 8.29, 32.22], [-6.92, 4.83, 32.01], [-6.26, 9.85, 29.91], [-11.13, 6.48, 29.82], [-3.37, 10.44, 27.78], [-8.84, 7.06, 27.24], [-8.58, 10.06, 46.31], [-13.98, 6.64, 46.37], [-12.06, 10.7, 45.51], [2.25, 7.31, 45.4], [-10.02, 12.82, 43.14], [-8.82, 9.47, 43.0], [1.31, 6.72, 42.19], [-12.33, 10.24, 42.09], [-1.6, 1.92, 39.69], [-10.31, 12.28, 39.59], [1.47, 2.64, 38.81], [1.03, 6.15, 38.71], [-11.42, 11.57, 36.33], [-1.96, 1.37, 36.23], [-8.34, 12.29, 35.45], [-0.53, 8.94, 35.35], [2.01, 7.62, 33.0], [3.05, 4.25, 32.84], [0.03, 1.42, 31.87], [-8.65, 11.8, 32.09], [-13.17, 7.3, 27.45], [1.09, 4.06, 27.81], [-9.14, 10.75, 27.79], [3.2, 7.14, 28.25]], "relaxed_positions_A": [[-8.77, 10.43, 7.39], [-5.82, 6.59, 8.2], [-9.28, 13.15, 7.87], [-11.82, 5.47, 7.95], [-8.42, 11.7, 8.15], [-6.24, 8.03, 8.66], [-8.56, 11.62, 9.81], [-6.47, 8.61, 10.19], [-8.0, 9.03, 10.38], [-5.52, 9.87, 10.47], [-8.93, 10.32, 10.69], [-6.11, 7.32, 11.09], [-8.73, 10.73, 12.24], [-5.92, 6.86, 12.64], [-9.34, 13.26, 12.85], [-11.82, 5.59, 12.98], [-8.39, 12.0, 13.19], [-6.26, 8.12, 13.58], [-8.6, 11.55, 14.72], [-6.47, 8.57, 15.11], [-8.0, 9.02, 15.32], [-5.52, 9.83, 15.45], [-8.94, 10.28, 15.66], [-6.13, 7.31, 16.06], [-8.73, 10.73, 17.2], [-5.92, 6.86, 17.59], [-9.34, 13.26, 17.8], [-11.82, 5.59, 17.93], [-8.39, 12.0, 18.14], [-6.26, 8.12, 18.53], [-8.6, 11.55, 19.67], [-6.47, 8.57, 20.07], [-8.0, 9.02, 20.28], [-5.52, 9.83, 20.41], [-8.94, 10.28, 20.62], [-6.1, 7.3, 21.01], [-8.73, 10.71, 22.17], [-5.91, 6.89, 22.56], [-9.26, 13.27, 22.59], [-11.75, 5.52, 22.82], [-8.35, 12.02, 23.03], [-6.27, 8.19, 23.44], [-8.62, 11.71, 24.61], [-6.58, 8.58, 24.99], [-8.12, 9.16, 25.04], [-5.6, 9.87, 25.32], [-9.12, 10.37, 25.33], [-6.43, 7.39, 26.01], [-3.82, 10.43, 7.39], [-0.87, 6.59, 8.2], [-9.28, 6.29, 7.87], [-6.87, 5.47, 7.95], [-8.42, 4.84, 8.15], [-1.29, 8.03, 8.66], [-8.56, 4.76, 9.81], [-1.52, 8.61, 10.19], [-3.05, 9.03, 10.38], [-5.52, 3.01, 10.47], [-3.98, 10.32, 10.69], [-1.16, 7.32, 11.09], [-3.78, 10.73, 12.24], [-0.96, 6.86, 12.64], [-9.34, 6.41, 12.85], [-6.86, 5.59, 12.98], [-8.39, 5.14, 13.19], [-1.3, 8.12, 13.58], [-8.6, 4.69, 14.72], [-1.51, 8.57, 15.11], [-3.05, 9.02, 15.32], [-5.52, 2.98, 15.45], [-3.99, 10.28, 15.66], [-1.17, 7.31, 16.06], [-3.78, 10.73, 17.2], [-0.96, 6.86, 17.59], [-9.34, 6.41, 17.8], [-6.86, 5.59, 17.93], [-8.39, 5.14, 18.14], [-1.3, 8.12, 18.53], [-8.6, 4.69, 19.67], [-1.51, 8.57, 20.07], [-3.05, 9.02, 20.28], [-5.52, 2.98, 20.41], [-3.99, 10.28, 20.62], [-1.2, 7.26, 20.95], [-3.79, 10.77, 22.15], [-0.93, 6.83, 22.48], [-9.33, 6.47, 22.76], [-6.86, 5.62, 22.91], [-8.4, 5.19, 23.08], [-1.23, 8.11, 23.4], [-8.66, 4.75, 24.64], [-1.55, 8.52, 24.93], [-3.13, 9.01, 24.87], [-5.61, 3.02, 25.18], [-4.04, 10.22, 25.39], [-1.31, 7.4, 26.01], [1.14, 3.57, 7.39], [-10.77, 6.59, 8.2], [0.63, 6.29, 7.87], [3.04, 5.47, 7.95], [1.49, 4.84, 8.15], [-11.2, 8.03, 8.66], [1.34, 4.76, 9.81], [-11.42, 8.61, 10.19], [-12.95, 9.03, 10.38], [-10.47, 9.87, 10.47], [0.98, 3.47, 10.69], [-11.07, 7.32, 11.09], [1.17, 3.88, 12.24], [-10.87, 6.86, 12.64], [0.57, 6.41, 12.85], [3.05, 5.59, 12.98], [1.51, 5.14, 13.19], [-11.21, 8.12, 13.58], [1.3, 4.69, 14.72], [-11.42, 8.57, 15.11], [-12.95, 9.02, 15.32], [-10.48, 9.83, 15.45], [0.96, 3.43, 15.66], [-11.08, 7.31, 16.06], [1.17, 3.88, 17.2], [-10.87, 6.86, 17.59], [0.57, 6.41, 17.8], [3.05, 5.59, 17.93], [1.51, 5.14, 18.14], [-11.21, 8.12, 18.53], [1.3, 4.69, 19.67], [-11.42, 8.57, 20.07], [-12.95, 9.02, 20.28], [-10.48, 9.83, 20.41], [0.96, 3.43, 20.62], [-11.07, 7.28, 20.97], [1.21, 3.87, 22.15], [-10.88, 6.85, 22.51], [0.62, 6.41, 22.6], [3.1, 5.58, 22.88], [1.55, 5.17, 23.03], [-11.35, 8.08, 23.42], [1.24, 4.82, 24.59], [-11.52, 8.63, 24.94], [-13.09, 9.12, 25.07], [-10.63, 10.02, 24.96], [0.81, 3.5, 25.39], [-11.16, 7.62, 26.09], [-3.82, 3.57, 7.39], [4.09, 6.59, 8.2], [-4.32, 6.29, 7.87], [-1.91, 5.47, 7.95], [-3.46, 4.84, 8.15], [-1.29, 1.18, 8.66], [-3.61, 4.76, 9.81], [-1.52, 1.76, 10.19], [-3.05, 2.18, 10.38], [-0.56, 3.01, 10.47], [-3.98, 3.47, 10.69], [3.8, 7.32, 11.09], [-3.78, 3.88, 12.24], [3.99, 6.86, 12.64], [-4.38, 6.41, 12.85], [-1.91, 5.59, 12.98], [-3.44, 5.14, 13.19], [-1.3, 1.26, 13.58], [-3.65, 4.69, 14.72], [-1.51, 1.71, 15.11], [-3.05, 2.16, 15.32], [-0.57, 2.98, 15.45], [-3.99, 3.43, 15.66], [3.78, 7.31, 16.06], [-3.78, 3.88, 17.2], [3.99, 6.86, 17.59], [-4.38, 6.41, 17.8], [-1.91, 5.59, 17.93], [-3.44, 5.14, 18.14], [-1.3, 1.26, 18.53], [-3.65, 4.69, 19.67], [-1.51, 1.71, 20.07], [-3.05, 2.16, 20.28], [-0.57, 2.98, 20.41], [-3.99, 3.43, 20.62], [3.76, 7.28, 20.97], [-3.79, 3.89, 22.15], [4.05, 6.84, 22.49], [-4.38, 6.42, 22.83], [-1.88, 5.58, 22.88], [-3.42, 5.15, 23.1], [-1.17, 1.25, 23.44], [-3.62, 4.65, 24.65], [-1.52, 1.66, 24.97], [-3.12, 2.05, 24.92], [-0.73, 3.11, 25.19], [-4.04, 3.27, 25.37], [-1.16, 0.6, 26.07], [-0.32, 3.2, 46.25], [-0.77, 6.64, 46.31], [-3.8, 3.84, 45.45], [-4.36, 7.31, 45.34], [-1.76, 5.97, 43.09], [-0.56, 2.62, 42.94], [-5.29, 6.72, 42.14], [-4.07, 3.39, 42.03], [-3.25, 8.78, 39.63], [-2.05, 5.43, 39.54], [-5.13, 2.64, 38.75], [-5.57, 6.15, 38.66], [-3.16, 4.72, 36.27], [-3.61, 8.22, 36.17], [-0.08, 5.43, 35.39], [-7.13, 8.95, 35.29], [-4.54, 7.5, 33.0], [-3.43, 4.16, 32.86], [-1.52, 8.27, 31.98], [-0.37, 4.86, 32.02], [-1.16, 7.09, 28.28], [-5.08, 6.8, 29.78], [-3.68, 3.42, 27.84], [-4.25, 6.74, 26.68], [-6.92, 3.2, 46.25], [-7.37, 6.64, 46.31], [-5.45, 10.7, 45.45], [-10.96, 7.31, 45.34], [-8.36, 5.97, 43.09], [-2.21, 9.47, 42.94], [-11.9, 6.72, 42.14], [-5.72, 10.24, 42.03], [-9.85, 8.78, 39.63], [-8.65, 5.43, 39.54], [-6.78, 9.5, 38.75], [-12.18, 6.15, 38.66], [-9.76, 4.72, 36.27], [-10.21, 8.22, 36.17], [-6.69, 5.43, 35.39], [1.12, 2.09, 35.29], [-11.32, 7.64, 32.89], [-5.11, 10.97, 32.91], [-8.24, 8.3, 32.18], [-6.9, 4.83, 32.02], [-6.27, 9.87, 29.91], [-11.09, 6.51, 29.79], [-3.37, 10.46, 27.78], [-8.86, 7.07, 27.22], [-8.57, 10.06, 46.25], [-13.98, 6.64, 46.31], [-12.06, 10.7, 45.45], [2.25, 7.31, 45.34], [-10.01, 12.82, 43.09], [-8.82, 9.47, 42.94], [1.31, 6.72, 42.14], [-12.33, 10.24, 42.03], [-1.6, 1.92, 39.63], [-10.3, 12.28, 39.54], [1.48, 2.64, 38.75], [1.03, 6.15, 38.66], [-11.41, 11.57, 36.27], [-1.95, 1.37, 36.17], [-8.34, 12.29, 35.39], [-0.53, 8.95, 35.29], [2.02, 7.6, 32.99], [3.08, 4.23, 32.77], [0.02, 1.43, 31.77], [-8.65, 11.8, 32.09], [-13.15, 7.28, 27.46], [1.08, 4.06, 27.81], [-9.17, 10.73, 27.79], [3.19, 7.1, 28.24]], "largest_force_eV_per_A": 0.058}, "notes_on_the_results": {"warnings": ["Alone, the slab of SiO₂ has states deep in its gap, as a face that isn't fully reconstructed does. Its bare levels, the dipole and the work may therefore be far from a real surface's, and so may the line-up where the crystals hardly bond.", "The joined cell has rearranged, moving an atom of Tl in TlI by 3.8 Å, and another search could end elsewhere.", "The comparison with measurements had no search of the whole zone, and took every spin–orbit shift from r²SCAN, so it doesn't test how the edges of TlI are found here."], "why_null": "Values of bare_ionisation_energy_eV, bare_electron_affinity_eV, work_of_separation_J_per_m2, interface_dipole_eV, valence_offset_eV, conduction_offset_eV, shortest_distance_across_A, alignment and bonding that aren't known to be sound are left out."}, "run_times": ["structure search with the learned potential PET-MAD and D3 (264 atoms): 993 s on 16 vCPUs (AMD EPYC).", "r²SCAN+rVV10 potentials and edges of a bulk crystal in our DFT code, 2 runs (4 to 12 atoms): 4 to 6 s each on 16 vCPUs (AMD EPYC).", "HSE06 band edges of a bulk crystal in our DFT code, 2 runs (4 to 12 atoms): 8 to 13 s each on 16 vCPUs (AMD EPYC).", "r²SCAN+rVV10 relaxation of a slab in our DFT code, 3 runs (72 to 264 atoms): 41 to 1,035 s each on 16 vCPUs (AMD EPYC).", "r²SCAN+rVV10 single point of a slab in our DFT code (264 atoms): 385 s on 60 vCPUs (AMD EPYC).", "r²SCAN+rVV10 single point of a slab in our DFT code, 2 runs (72 to 192 atoms): 93 to 174 s each on 16 vCPUs (AMD EPYC).", "HSE06 band edges of SiO₂, at listed points and over the zone, in our DFT code (12 atoms): 13 s on 16 vCPUs (AMD EPYC).", "HSE06 band edges of TlI, at listed points and over the zone, in our DFT code (4 atoms): 14 s on 16 vCPUs (Intel Xeon).", "HSE06 band edges of TlI over the zone, without and with spin–orbit coupling, each started from r²SCAN, in our DFT code (4 atoms): 87 s on 16 vCPUs (Intel Xeon)."]}